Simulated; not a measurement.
{"series": "The ideal strength of spinel crystals in shear on (1 1 1) along [1 -1 0]", "what_changes": "the crystal", "about": "These values are gathered from the members' own records, and the series may have further members that aren't given here. A pair of members is compared in the methods that have both. The methods disagree on it if two put it in opposite orders, each by more than any stated margin, and it's otherwise too close to tell if one is within that margin. Signs are counted likewise. A percentage is null where the mean size is within the margin. Agreement between methods doesn't show that they're right.", "quantities": [{"quantity": "the peak stress, in GPa", "methods_and_checks": ["The ideal strength is the first peak of the true stress against the engineering strain, along a path that keeps the cell's periodicity and the symmetry that the load leaves. It is an upper bound for a crystal with no defects, and real ones usually fail far below it. Each functional followed its own path in VASP 6.6.1 (a patched build), but any value of HSE06's is an estimate from a single point. On the cases calculated so far, the main method missed its check against published measurements, most of them taken from abstracts or at second hand: a crystal's lowest limit in shear differed from the stress at an indenter's first pop-in by 38% (1.9 GPa) at the median of 22 crystals, and was the higher in 12, and the order was right in 83% of the pairs whose measurements differ by over 30%."], "members": [{"member": "spinel MgAl2O4", "note": "In r²SCAN the path becomes unstable at about 27.8% strain and 13.9 GPa, which is 74% of its highest stress, by a soft phonon at Γ. Beyond that the crystal would leave this path. It may fail there, or turn into a less symmetric form that carries more, which wasn't followed.", "r2SCAN": 18.8, "PBEsol": 17.7, "RPBE": 14.7, "HSE06": 18.3}, {"member": "spinel ZnGa2O4", "r2SCAN": 12.9, "PBEsol": 12.2, "RPBE": 10.8, "HSE06": 13.4}], "agreement": {"margin": 0.2, "all methods": {"on_each_member's_sign": {"agree": 2, "disagree": 0}, "on_each_pair's_order": {"agree": 1, "disagree": 0}}, "PBEsol against r2SCAN": {"on_each_member's_sign": {"agree": 2, "disagree": 0}, "on_each_pair's_order": {"agree": 1, "disagree": 0}, "mean_difference": -0.9, "mean_absolute_difference_as_percent_of_the_mean_size": 5.7, "mean_absolute_difference_in_changes_between_members_as_percent_of_their_mean_size": 6.8}, "RPBE against r2SCAN": {"on_each_member's_sign": {"agree": 2, "disagree": 0}, "on_each_pair's_order": {"agree": 1, "disagree": 0}, "mean_difference": -3.1, "mean_absolute_difference_as_percent_of_the_mean_size": 19.6, "mean_absolute_difference_in_changes_between_members_as_percent_of_their_mean_size": 33.9}, "HSE06 against r2SCAN": {"on_each_member's_sign": {"agree": 2, "disagree": 0}, "on_each_pair's_order": {"agree": 1, "disagree": 0}, "mean_difference": 0.0, "mean_absolute_difference_as_percent_of_the_mean_size": 3.2, "mean_absolute_difference_in_changes_between_members_as_percent_of_their_mean_size": 16.9}}}, {"quantity": "the strain at the peak, in per cent", "methods_and_checks": ["The ideal strength is the first peak of the true stress against the engineering strain, along a path that keeps the cell's periodicity and the symmetry that the load leaves. It is an upper bound for a crystal with no defects, and real ones usually fail far below it. Each functional followed its own path in VASP 6.6.1 (a patched build), but any value of HSE06's is an estimate from a single point. On the cases calculated so far, the main method missed its check against published measurements, most of them taken from abstracts or at second hand: a crystal's lowest limit in shear differed from the stress at an indenter's first pop-in by 38% (1.9 GPa) at the median of 22 crystals, and was the higher in 12, and the order was right in 83% of the pairs whose measurements differ by over 30%."], "members": [{"member": "spinel MgAl2O4", "note": "In r²SCAN the path becomes unstable at about 27.8% strain and 13.9 GPa, which is 74% of its highest stress, by a soft phonon at Γ. Beyond that the crystal would leave this path. It may fail there, or turn into a less symmetric form that carries more, which wasn't followed.", "r2SCAN": 42.0, "PBEsol": 42.0, "RPBE": 40.3}, {"member": "spinel ZnGa2O4", "r2SCAN": 28.0, "PBEsol": 28.0, "RPBE": 28.0}], "agreement": {"margin": 2.0, "all methods": {"on_each_member's_sign": {"agree": 2, "disagree": 0}, "on_each_pair's_order": {"agree": 1, "disagree": 0}}, "PBEsol against r2SCAN": {"on_each_member's_sign": {"agree": 2, "disagree": 0}, "on_each_pair's_order": {"agree": 1, "disagree": 0}, "mean_difference": 0.0, "mean_absolute_difference_as_percent_of_the_mean_size": 0.0, "mean_absolute_difference_in_changes_between_members_as_percent_of_their_mean_size": 0.0}, "RPBE against r2SCAN": {"on_each_member's_sign": {"agree": 2, "disagree": 0}, "on_each_pair's_order": {"agree": 1, "disagree": 0}, "mean_difference": -0.85, "mean_absolute_difference_as_percent_of_the_mean_size": 2.4, "mean_absolute_difference_in_changes_between_members_as_percent_of_their_mean_size": 12.1}}}]}